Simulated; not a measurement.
{"formula": "AgRhGeS4", "space_group": "Imma", "property": "elastic stiffness", "method": {"name": "r²SCAN, from the stresses under strains of about 1% with the atoms relaxed, at 0 K", "program": "dft", "known_error": "In our tests of r²SCAN on semiconductors and insulators without moments, the bulk modulus was typically 6% from the measured one (167 crystals), and the shear modulus 4%, mostly too high (57)."}, "notes": ["The constants are the independent ones, in Voigt's notation, with x along a and y in the plane of a and b.", "The first three moduli are a polycrystal's, as Hill's means of Reuss's and Voigt's bounds, and they give the sound speeds and the Debye temperature. The hydrostatic bulk modulus is a single crystal's, in the limit of zero pressure. The minimum conductivity is Cahill's estimate of what vibrations alone would carry in the same solid fully disordered, at high temperature, and isn't the crystal's.", "An elastically stable crystal can still have unstable vibrations.", "The remaining notes are on the crystal's structure and ground state.", "r²SCAN puts Cu's and Ag's filled d levels too high, so such a compound's gap is typically 0.6 to 1.1 eV too narrow, and can close."], "structure": {"cell": {"a": 7.206, "b": 7.272, "c": 10.053}, "sites": [["Ag", "4e", 0, 0.25, 0.6177], ["Rh", "4a", 0, 0, 0], ["Ge", "4c", 0.25, 0.25, 0.25], ["S", "8h", 0, 0.0218, 0.2357], ["S", "8i", 0.2136, 0.25, 0.0132]], "relaxed_in": "r²SCAN", "starting_structure": "a guess, made by putting other elements into another crystal's structure, and relaxing or resizing it with learned potentials"}, "values": {"bulk_modulus_GPa": 95.8, "shear_modulus_GPa": 39.6, "young_modulus_GPa": 104, "poisson_ratio": 0.32, "elastically_stable": true, "elastic_constants_GPa": {"C11": 147, "C12": 60.2, "C13": 75.6, "C22": 159, "C23": 77.9, "C33": 130, "C44": 54.4, "C55": 51.2, "C66": 27.3}, "density_g_per_cm3": 5.19, "hydrostatic_bulk_modulus_GPa": 95.7, "bulk_modulus_bounds_GPa": [95.7, 95.9], "shear_modulus_bounds_GPa": [37.8, 41.4], "universal_anisotropy_index": 0.48, "bulk_over_shear_modulus": 2.42, "young_moduli_along_x_y_z_GPa": [101, 110, 75.0], "linear_compressibilities_along_x_y_z_per_TPa": [3.63, 3.11, 3.71], "longitudinal_sound_speed_km_per_s": 5.35, "transverse_sound_speed_km_per_s": 2.76, "mean_sound_speed_km_per_s": 3.09, "debye_temperature_K": 346, "minimum_lattice_thermal_conductivity_W_per_m_K": 0.86}, "ground_state": {"method": "r²SCAN", "program": "dft", "energy_above_hull_meV_per_atom": 0, "magnetic_order": "none"}, "run_times": {"this_property": ["r²SCAN relaxation in a fixed cell for the elastic constants, 7 runs (14 atoms, 4×4×4 k-mesh): from 12 s (4 steps) to 24 s (5 steps) on 16 vCPUs (AMD EPYC), summing to 1.9 min."]}}